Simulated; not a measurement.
{"reaction": "SiBr4 + SiCl3 → SiBr3 + SiBrCl3", "what": "Abstraction in the gas: SiCl3 takes Br from Si.", "about": "One reaction of two uncharged molecules in the gas. The first is a precursor for atomic layer or chemical vapour deposition, a fragment of one or the product of its earlier exchanges, and the other a co-reactant, etchant, by-product or radical that it may meet. Such reactions run where doses overlap, and are only analogues of those on a surface. The reaction was listed by rule, so the same pair may react faster in another way, and its molecules may never have been made. Each is taken as a monomer, though some, such as BH3 and many of Al's, dimerise. Formulas show which atoms are joined, and no multiple bonds.", "method": {"program": "PySCF 2.15.1, in Gaussian basis sets with density fitting. Elements beyond Kr have scalar-relativistic core potentials, and lighter ones no relativity.", "search": "The learned potential OrbMol-v2 searched each molecule's shapes, conformers and spins. It sought the path from random guesses with the bonds half made, and by drawing the free molecules together, and followed each saddle down on both sides. Isomers of one complex are taken to interconvert freely.", "structures": "The lowest few forms of each molecule and the lowest path's saddles were relaxed in ωB97X-D3(BJ), in def2-TZVP with def2-SVP on C and H. So were that path's intermediates, and the reactants' complex and the deepest one where the potential binds them by over 34 kJ/mol, in one whole spin. That functional also gave the harmonic vibrations (by finite differences), the dipoles, the Mayer bond orders and the Hirshfeld charges, whose free atoms are spherical, spin-restricted Hartree–Fock ones.", "energies": "Single points on those structures in def2-TZVPD, with no counterpoise correction. ωB97M-V is the main method, and each molecule has the spin that is lowest in it. Open shells are unrestricted, and so is a singlet saddle, pair's complex or molecule with a partly filled d shell, where ωB97X-D3(BJ) finds that lower. Those states were tested for stability only in that functional, from which the others start. The d⁰ molecules of Cr, Ru and Os were tested too, unless a doubt says otherwise, but are taken as open shells only where all four functionals prefer that by 8 kJ/mol or more, since exact exchange favours it. Other singlet molecules are restricted and untested. r²SCAN has no exact exchange, and usually puts barriers too low. Spin–orbit coupling is left out, but for the levels of free O, OH and halogen atoms, which are from separate first-order PBE0 runs in our DFT code.", "CCSD(T)": "On restricted Hartree–Fock orbitals with a frozen core, in def2-TZVPP, plus MP2's change on going to def2-QZVPP. It isn't extrapolated to a complete basis. Transition metals' outer s and p shells, and the d shells of Ga to Br and In to I, are correlated in these valence bases with no counterpoise correction, which overbinds their saddles and complexes (by up to 26 kJ/mol, or 39%, in a few tests in MP2).", "thermal_terms": "Ideal gases at 1 bar, of rigid rotors with unscaled harmonic vibrations, each in one conformer. The entropy of modes under about 100 cm⁻¹ is damped by Grimme's formula. All the methods share these terms.", "rates": "Transition-state theory from the free reactants over each saddle, with Eckart's tunnelling. That is in series with their meeting, as hard spheres 5 Å across, and with the products' parting, by detailed balance with such a meeting (or for a single product, with its falling apart at kT/h). They're forward rates, in the limit of high pressure, with any complex in a steady state. An error of 10 kJ/mol changes one eightfold at 300 °C. The shared entropies' error can be tenfold too, and isn't in the spread."}, "known_errors": ["Against measurements on small molecules, ωB97M-V missed three of our five marks. Its reaction enthalpies are off by 7 kJ/mol on average (8%) in 27 cases with no transition metal, which passed, and by 20 (24%) in 14 with one, which missed. Its 16 rates of abstraction are off threefold on average, which passed. Its 12 other rates are off twentyfold, and their changes between like cases by 106%, which missed. The worst are its only two of transition metals: Ti(NMe2)4 with NH3 is ten million times too slow, for no known reason, and Fe(CO)4 with H2, which changes spin, 20,000 times too fast. Its 20 activation energies are off by 7 kJ/mol (42%), which missed. In that order CCSD(T), which lacks that Ti case, is off by 6%, 16%, elevenfold, eightfold and 21%. Four more cases have no calculated rate. Nearly all the rates are of silanes and germanes, and none is of Mo, W, Ru, Rh or Ir, nor of an exchange between centres, a silylation, an addition to an oxo or a transfer of O.", "In 47 random cases with a rate, most of them small, a separate search from other random starts gave one over ten times higher in 1 (2%), by 300,000 times, and over ten times lower in 2.", "DFT refines only the potential's lowest saddle for a stage, unless that fails. "], "molecules": {"SiBr4": {"spin": "singlet", "reacting_bonds": ["Si–Br 2.18 Å, order 1.26"], "charges_e": ["Si +0.25"], "dipole_D": 0.01, "symmetry_number": 12}, "SiCl3": {"spin": "doublet", "dipole_D": 0.59, "symmetry_number": 3}, "SiBr3": {"spin": "doublet", "dipole_D": 0.45, "symmetry_number": 3}, "SiBrCl3": {"spin": "singlet", "reacting_bonds": ["Si–Br 2.18 Å, order 1.25"], "charges_e": ["Si +0.32"], "dipole_D": 0.09, "symmetry_number": 3}}, "reaction_enthalpy_at_298_K_kJ_mol": {"ωB97M-V": -15.7, "PW6B95-D3(BJ)": -16.0, "PBE0-D3(BJ)": -15.2, "r²SCAN-D4": -15.9, "CCSD(T)": -14.3, "range": "1.7 kJ/mol, 11% of their mean size", "signs": "agree"}, "of_which_zero_point_kJ_mol": 0.7, "reaction_entropy_at_298_K_J_mol_K": 13.1, "ωB97M-V_reaction_free_energy_at_1_bar_kJ_mol": {"100 °C": -20.7, "200 °C": -22.2, "300 °C": -23.8, "400 °C": -25.4}, "paths": [{"whole_spin": "doublet", "tries": 192, "path": "The lowest found. A lower one may exist.", "stages": [{"saddle_between": "the reactants' complex and the products' complex, by descents in DFT", "imaginary_mode_cm-1": "228i", "enthalpy_over_the_free_reactants_at_298_K_kJ_mol": {"ωB97M-V": 35.7, "PW6B95-D3(BJ)": 22.9, "PBE0-D3(BJ)": 17.3, "r²SCAN-D4": 14.9, "range": "20.8 kJ/mol, 92% of their mean size", "signs": "agree"}, "of_which_zero_point_kJ_mol": -0.3, "entropy_at_298_K_J_mol_K": -152.2, "parting": ["Si–Br 2.42 Å, order 0.79"], "forming": ["Si–Br 2.49 Å, order 0.69"], "charge_on_the_first_reactants_atoms_e": -0.02, "spin_on_them": 0.53, "structure_Å": "Br 0.00 0.00 0.00; Si 1.71 -1.28 -0.46; Br 1.45 -3.39 0.71; Br 3.57 -0.33 0.22; Br 1.81 -1.67 -2.61; Cl 2.90 -6.60 1.82; Si 1.16 -5.55 1.92; Cl -0.33 -6.61 1.05; Cl 0.70 -5.17 3.85"}]}], "rates": {"°C": [100, 200, 300, 400], "log10_rate_constant_cm3_per_molecule_and_s": {"ωB97M-V": [-19.6, -18.5, -17.9, -17.4], "PW6B95-D3(BJ)": [-17.8, -17.1, -16.7, -16.4], "PBE0-D3(BJ)": [-17.0, -16.5, -16.2, -16.0], "r²SCAN-D4": [-16.7, -16.2, -16.0, -15.8], "range": [2.9, 2.3, 1.9, 1.6]}, "ωB97M-V_log10_chance_per_collision": [-9.9, -9.0, -8.3, -7.9], "ωB97M-V_limited_at_300_°C_by": "a saddle", "ωB97M-V_tunnelling_factor_at_the_highest_saddle": [1.0, 1.0, 1.0, 1.0]}, "run_times": ["search over shapes, conformers and spins, with the learned potential OrbMol-v2, 4 runs (4 to 5 atoms): 13 to 17 s each on 4 vCPUs (AMD EPYC).", "ωB97X-D3(BJ) relaxations and vibrations, and single points in four functionals, in PySCF, 3 runs (4 to 5 atoms): 165 to 312 s each on 8 vCPUs (AMD EPYC).", "ωB97X-D3(BJ) relaxations and vibrations, and single points in four functionals, in PySCF (4 atoms): 217 s on 4 vCPUs (AMD EPYC).", "search for a reaction's path, with the learned potential OrbMol-v2, 2 runs (9 atoms): 98 to 177 s each on 16 vCPUs (AMD EPYC, Intel Xeon).", "ωB97X-D3(BJ) saddle search and vibrations, and single points in four functionals, in PySCF (9 atoms): 5,420 s on 16 vCPUs (AMD EPYC).", "CCSD(T) in a triple-zeta basis, and MP2 in that and a quadruple-zeta one, in PySCF, 2 runs (4 to 5 atoms): 351 to 752 s each on 16 vCPUs (AMD EPYC).", "CCSD(T) in a triple-zeta basis, and MP2 in that and a quadruple-zeta one, in PySCF, 2 runs (4 to 5 atoms): 267 to 302 s each on 8 vCPUs (AMD EPYC)."]}